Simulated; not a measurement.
{"formula": "LaSiF7", "space_group": "P2_1/c", "property": "Bader charges", "method": {"name": "r²SCAN, with Bader's analysis of the density", "program": "our DFT code", "known_error": "In our tests on over 100 crystals, our DFT code's and VASP's mean charges of an element differed by 0.01 e in the median, and by about 0.3 e at most, in perchlorates, where our DFT code's match a calculation with all the electrons."}, "notes": ["Sites are numbered by element in the order of the structure's list, and are given only where an element's atoms differ by 0.05 e or more.", "A Bader charge is not an oxidation state: in a salt it's usually smaller, and in an alloy it also counts how the atoms share the space.", "Our own script averages the atoms' charges, and gives any maximum of the density on a bond between two like atoms of a non-metal or metalloid to those atoms.", "The remaining notes are on the crystal's structure and ground state.", "The gap of a halide in r²SCAN is typically 25 to 35% too narrow, by our tests."], "caution": "The crystal's structure or ground state is in some doubt; see the notes after the results.", "values": {"mean_charges_e": {"La": 2.46, "Si": 3.43, "F": -0.84}, "charges_of_unlike_sites_e": {"F1": -0.85, "F2": -0.78, "F3": -0.85, "F4": -0.85, "F5": -0.85, "F6": -0.85, "F7": -0.85}, "mean_basin_volumes_Å3": {"La": 17.6, "Si": 2.3, "F": 14.1}}, "structure": {"cell": {"a": 9.026, "b": 5.117, "c": 12.218, "beta": 120.07}, "sites": [["La", "4e", 0.1877, 0.2404, 0.2586], ["Si", "4e", 0.2824, 0.745, 0.0425], ["F", "4e", 0.0653, 0.7391, 0.9554], ["F", "4e", 0.052, 0.6788, 0.7208], ["F", "4e", 0.274, 0.5483, 0.1507], ["F", "4e", 0.274, 0.007, 0.1229], ["F", "4e", 0.2902, 0.0193, 0.4625], ["F", "4e", 0.2918, 0.5575, 0.4355], ["F", "4e", 0.5019, 0.2431, 0.3698]], "relaxed_in": "r²SCAN", "starting_structure": "a guess, made by putting other elements into a known structure and scaling its cell"}, "ground_state": {"method": "r²SCAN", "program": "our DFT code", "energy_above_hull_meV_per_atom": 0, "magnetic_order": "none"}, "notes_on_the_results": {"notes": ["The basins leave out 3% of the cell, where the density is under 0.001 electrons per bohr³.", "The remaining notes are on the crystal's structure and ground state.", "The crystal's relaxation moved far from the starting structure."]}, "run_times": {"this_property": ["Our DFT code, r²SCAN single point with Bader charges (36 atoms, 80 k-points): 18 s on 16 vCPUs (AMD EPYC)."]}}